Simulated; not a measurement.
{"subject": "Diffusion of N along the Σ5 (001) twist boundary of Rh (fcc)", "series": ["Solutes and the host's own atoms diffusing along the Σ5 (001) twist boundary of Rh (fcc), in which the moving element changes", "Diffusion of N along grain boundaries of Rh (fcc), in which the boundary changes", "Diffusion of N along the Σ5 (001) twist boundary of metals, in which the host changes"], "method": "Plane-wave PAW r²SCAN, at a cutoff of 510 eV, with no spin–orbit coupling, zero-point energy, tunnelling or entropy. The periodic cell has 150 sites and one defect, 8.5 Å from its images. Its size is fixed, as are the atoms at its second boundary, 13.6 Å away on one side and 15.4 Å on the other side. The perfect crystal's cell has 108 sites, and meshes that are about as dense. A learned potential proposed the defect's forms and the hops between them, some of several atoms at once, within about 4.5 Å of the boundary. An optimiser of ours then relaxed on r²SCAN's forces the forms that might be lowest, and the forms and saddles of the lowest routes, aiming at 0.03 eV/Å, on 5 k-points and with a Gaussian smearing of 0.25 eV. Those runs had no spin. Hops in which atoms pass from site to site in a ring round the cell were left out. Each relaxed hop was traced from end to end, in steps that move no atom by more than about 1 Å, so a short one may have no points but its ends and its top. No frequencies were calculated. Each energy is a single point on 27 k-points, with a search for lower electronic states, extrapolated from a smearing of 0.15 eV. There the program solves a few k-points and interpolates to the rest, and the search's trials take a coarser mesh. The other methods are such single points on r²SCAN's deciding structures, on 27 k-points, scaled to their own volume of Rh: PBEsol (480 eV, lengths × 0.9943) and RPBE (480 eV, lengths × 1.0142). Lengths, charges and moments are r²SCAN's. A route is a chain of hops that carries N on without end, at least partly along the named direction, and its migration barrier is its highest point over that defect's lowest form. Each activation energy counts from the lowest state in its own cell, so where the boundary binds the mover it can have a higher one than the crystal and still carry more. An activation energy adds the cost of forming that defect from the lowest state of N in the same cell, with the host's atoms taken from or given to the perfect crystal. N was made to travel only as an interstitial.", "known_errors": "In random cases without a gap, a second search, twice as hard and on another potential, changed the easiest direction's value by 0.03 eV on average (2% of the mean value), and by over 0.1 eV in 4 of 32, and the other direction's by 0.02 eV on average (1% of the mean value), and by over 0.1 eV in 3 of 32. In tests, mostly of metals' grain boundaries, a new search in a cell of about twice the area changed the easiest direction's value by 0.15 eV on average (8% of the mean value), and by over 0.1 eV in 7 of 12, and the other direction's by 0.13 eV on average (6% of the mean value), and by over 0.1 eV in 3 of 11. One ordered boundary or interface at 0 K isn't a real one, which is more disordered and has many routes.", "lab_check": "This sort missed its lab check, of activation energies in metals. Differences between guests in one metal were off by 0.41 eV, or 148% of their measured size. Differences between metals' self-diffusion were off by 0.50 eV, or 54% of their measured size. Most guests' measurements are of the triple product, which includes segregation, and were compared with the route's top over the guest in the perfect crystal. The median of three of our higher-energy boundaries stood for a polycrystal. Each was taken in its easiest direction, though a real polycrystal needs the harder ones too.", "clean_boundary": {"method": "r²SCAN", "crystal": "fcc", "sigma": 5, "disorientation_deg": 36.87, "energy_J_m2": 1.203, "excess_volume_A": 0.25, "work_of_separation_J_m2": 4.09, "roomiest_hole_radius_A": 2.0, "roomiest_hole_radius_in_the_bulk_A": 1.9, "repeat_in_coincidence_cells": 1, "found_by": "A search of 1,241 trials on interatomic potentials, ranked by the learned PET-MAD, varied the grains' slide, the boundary's number of atoms and its repeat, at the crystal's composition. r²SCAN relaxed the lowest candidates, and this is the lowest of those that ended soundly, or the simplest that ties with it. Another form lies within 3% of its energy."}, "in_the_perfect_crystal": [{"defect": "N on a site", "searched": {"PET-MAD": {"starts": 5, "forms": 2}, "r²SCAN": {"forms": 2}}, "forms": [{"form": "A", "N": {"neighbours_A": {"Rh": [1.96, 1.97, 1.97, 1.97, 1.97]}, "next_atom_beyond_those_A": 3.33, "Voronoi_volume_A3": 10.8, "from_the_nearest_Rh_site_A": 1.89, "Bader_charge_e": -0.85}, "over_the_lowest_form_eV": {"r²SCAN": 0.0}}], "lowest_form_over_the_lowest_state_of_N_here_eV": {"r²SCAN": 0.94, "PBEsol": 1.16, "RPBE": 0.86}}, {"defect": "N as an interstitial", "searched": {"PET-MAD": {"starts": 23, "forms": 2, "paths": 8}, "r²SCAN": {"forms": 2, "paths": 1}}, "forms": [{"form": "A", "N": {"neighbours_A": {"Rh": [2.0, 2.0, 2.0, 2.0, 2.0, 2.0]}, "next_atom_beyond_those_A": 3.35, "Voronoi_volume_A3": 8.0, "Bader_charge_e": -0.91}, "over_the_lowest_form_eV": {"r²SCAN": 0.0}}, {"form": "B", "N": {"neighbours_A": {"Rh": [1.86, 1.86, 1.86, 1.86]}, "next_atom_beyond_those_A": 3.18, "Voronoi_volume_A3": 9.7, "Bader_charge_e": -0.79}, "over_the_lowest_form_eV": {"r²SCAN": 0.11}}], "lowest_form_over_the_lowest_state_of_N_here_eV": {"r²SCAN": 0.0, "PBEsol": 0.0, "RPBE": 0.0}, "main_hops": [{"hop": 1, "between_forms": ["A", "B"], "atoms_that_move_A": [["N", 1.64]], "N_at_the_top": {"neighbours_A": {"Rh": [1.82, 1.82, 1.82]}, "next_atom_beyond_those_A": 2.45, "Voronoi_volume_A3": 9.1, "Bader_charge_e": -0.81}, "top_over_its_two_ends_eV": {"r²SCAN": [1.24, 1.13]}, "top_over_the_lowest_form_eV": {"r²SCAN": 1.24}}], "lowest_route_in_any_direction": {"hops_in_a_repeat": 2, "repeat_A": 2.69, "highest_hop": 1, "migration_barrier_eV": {"r²SCAN": 1.24, "PBEsol": 1.4, "RPBE": 1.13}}}], "at_the_boundary": [{"defect": "N on a site", "searched": {"PET-MAD": {"starts": 36, "forms": 19}, "r²SCAN": {"forms": 2}}, "forms": [{"form": "A", "N": {"height_A": 0.39, "neighbours_A": {"Rh": [1.92, 1.93, 1.95, 1.99]}, "next_atom_beyond_those_A": 2.86, "Voronoi_volume_A3": 11.6, "from_the_nearest_Rh_site_A": 1.11, "Bader_charge_e": -0.78}, "over_the_lowest_form_eV": {"r²SCAN": 0.0}}, {"form": "B", "N": {"height_A": 0.39, "neighbours_A": {"Rh": [1.92, 1.93, 1.95, 2.0]}, "next_atom_beyond_those_A": 2.86, "Voronoi_volume_A3": 11.6, "from_the_nearest_Rh_site_A": 1.1, "Bader_charge_e": -0.78}, "over_the_lowest_form_eV": {"r²SCAN": 0.01}}], "lowest_form_over_the_lowest_state_of_N_here_eV": {"r²SCAN": 0.6, "PBEsol": 0.7, "RPBE": 0.59}}, {"defect": "N as an interstitial", "searched": {"PET-MAD": {"starts": 136, "forms": 84, "paths": 588}, "r²SCAN": {"forms": 27, "paths": 21, "further_tops_looked_at": 67}}, "forms": [{"form": "A", "N": {"height_A": 0.0, "neighbours_A": {"Rh": [1.89, 1.89, 1.89, 1.89]}, "next_atom_beyond_those_A": 3.18, "Voronoi_volume_A3": 10.7, "Bader_charge_e": -0.8}, "over_the_lowest_form_eV": {"r²SCAN": 0.0}}, {"form": "B", "N": {"height_A": 0.0, "neighbours_A": {"Rh": [1.89, 1.89, 1.89, 1.89]}, "next_atom_beyond_those_A": 3.18, "Voronoi_volume_A3": 10.7, "Bader_charge_e": -0.8}, "over_the_lowest_form_eV": {"r²SCAN": 0.01}}, {"form": "C", "N": {"height_A": 0.51, "neighbours_A": {"Rh": [1.94, 1.99, 2.0, 2.05, 2.12]}, "next_atom_beyond_those_A": 2.57, "Voronoi_volume_A3": 9.1, "Bader_charge_e": -0.87}, "over_the_lowest_form_eV": {"r²SCAN": 0.2}}, {"form": "D", "N": {"height_A": 0.19, "neighbours_A": {"Rh": [1.98, 2.0, 2.0, 2.03, 2.1]}, "next_atom_beyond_those_A": 2.49, "Voronoi_volume_A3": 9.1, "Bader_charge_e": -0.88}, "over_the_lowest_form_eV": {"r²SCAN": 0.21}}, {"form": "E", "N": {"height_A": 0.51, "neighbours_A": {"Rh": [1.95, 1.99, 1.99, 2.05, 2.11]}, "next_atom_beyond_those_A": 2.57, "Voronoi_volume_A3": 9.1, "Bader_charge_e": -0.87}, "over_the_lowest_form_eV": {"r²SCAN": 0.21}}, {"form": "F", "N": {"height_A": 0.5, "neighbours_A": {"Rh": [1.95, 1.99, 2.0, 2.05, 2.11]}, "next_atom_beyond_those_A": 2.58, "Voronoi_volume_A3": 9.1, "Bader_charge_e": -0.87}, "over_the_lowest_form_eV": {"r²SCAN": 0.21}}, {"form": "G", "N": {"height_A": 0.18, "neighbours_A": {"Rh": [1.98, 2.0, 2.0, 2.03, 2.1]}, "next_atom_beyond_those_A": 2.48, "Voronoi_volume_A3": 9.1, "Bader_charge_e": -0.87}, "over_the_lowest_form_eV": {"r²SCAN": 0.22}}, {"form": "H", "N": {"height_A": 0.59, "neighbours_A": {"Rh": [1.87, 2.02, 2.02, 2.02, 2.02]}, "next_atom_beyond_those_A": 2.52, "Voronoi_volume_A3": 9.1, "Bader_charge_e": -0.88}, "over_the_lowest_form_eV": {"r²SCAN": 0.45}}, {"form": "I", "N": {"height_A": 0.59, "neighbours_A": {"Rh": [1.87, 2.02, 2.02, 2.02, 2.02, 2.52]}, "next_atom_beyond_those_A": 3.25, "Voronoi_volume_A3": 9.1, "Bader_charge_e": -0.88}, "over_the_lowest_form_eV": {"r²SCAN": 0.46}}], "lowest_form_over_the_lowest_state_of_N_here_eV": {"r²SCAN": 0.0, "PBEsol": 0.0, "RPBE": 0.0}, "main_hops": [{"hop": 1, "between_forms": ["D", "B"], "atoms_that_move_A": [["N", 1.63]], "N_at_the_top": {"height_A": 0.26, "neighbours_A": {"Rh": [1.87, 1.88, 1.9]}, "next_atom_beyond_those_A": 2.36, "Voronoi_volume_A3": 9.9, "Bader_charge_e": -0.82}, "top_over_its_two_ends_eV": {"r²SCAN": [0.49, 0.69]}, "top_over_the_lowest_form_eV": {"r²SCAN": 0.7}}, {"hop": 2, "between_forms": ["B", "C"], "atoms_that_move_A": [["N", 1.37]], "N_at_the_top": {"height_A": 0.26, "neighbours_A": {"Rh": [1.87, 1.88, 1.9]}, "next_atom_beyond_those_A": 2.36, "Voronoi_volume_A3": 9.9, "Bader_charge_e": -0.82}, "top_over_its_two_ends_eV": {"r²SCAN": [0.69, 0.51]}, "top_over_the_lowest_form_eV": {"r²SCAN": 0.7}}, {"hop": 3, "between_forms": ["C", "I"], "atoms_that_move_A": [["N", 2.17]], "N_at_the_top": {"height_A": 0.38, "neighbours_A": {"Rh": [1.81, 1.85, 1.86]}, "next_atom_beyond_those_A": 2.53, "Voronoi_volume_A3": 10.3, "Bader_charge_e": -0.79}, "top_over_its_two_ends_eV": {"r²SCAN": [0.83, 0.57]}, "top_over_the_lowest_form_eV": {"r²SCAN": 1.03}}, {"hop": 4, "between_forms": ["E", "I"], "atoms_that_move_A": [["N", 2.16]], "N_at_the_top": {"height_A": 0.38, "neighbours_A": {"Rh": [1.81, 1.85, 1.86]}, "next_atom_beyond_those_A": 2.54, "Voronoi_volume_A3": 10.3, "Bader_charge_e": -0.79}, "top_over_its_two_ends_eV": {"r²SCAN": [0.82, 0.57]}, "top_over_the_lowest_form_eV": {"r²SCAN": 1.03}}, {"hop": 5, "between_forms": ["F", "H"], "atoms_that_move_A": [["N", 2.17]], "N_at_the_top": {"height_A": 0.38, "neighbours_A": {"Rh": [1.81, 1.85, 1.86]}, "next_atom_beyond_those_A": 2.55, "Voronoi_volume_A3": 10.3, "Bader_charge_e": -0.79}, "top_over_its_two_ends_eV": {"r²SCAN": [0.82, 0.58]}, "top_over_the_lowest_form_eV": {"r²SCAN": 1.03}}, {"hop": 6, "between_forms": ["I", "D"], "atoms_that_move_A": [["N", 1.97]], "N_at_the_top": {"height_A": 0.38, "neighbours_A": {"Rh": [1.81, 1.85, 1.86]}, "next_atom_beyond_those_A": 2.55, "Voronoi_volume_A3": 10.3, "Bader_charge_e": -0.79}, "top_over_its_two_ends_eV": {"r²SCAN": [0.58, 0.83]}, "top_over_the_lowest_form_eV": {"r²SCAN": 1.04}}, {"hop": 7, "between_forms": ["H", "G"], "atoms_that_move_A": [["N", 1.98]], "N_at_the_top": {"height_A": 0.39, "neighbours_A": {"Rh": [1.81, 1.85, 1.86]}, "next_atom_beyond_those_A": 2.56, "Voronoi_volume_A3": 10.3, "Bader_charge_e": -0.79}, "top_over_its_two_ends_eV": {"r²SCAN": [0.59, 0.82]}, "top_over_the_lowest_form_eV": {"r²SCAN": 1.04}}], "lowest_route_along_[310]": {"hops_in_a_repeat": 4, "repeat_A": {"[310]": 6.01, "[-130]": 0.0}, "highest_hop": 6, "migration_barrier_eV": {"r²SCAN": 1.04, "PBEsol": 1.09, "RPBE": 0.94}}, "lowest_route_along_[-130]": {"hops_in_a_repeat": 9, "repeat_A": {"[310]": 6.01, "[-130]": 6.01}, "highest_hop": 7, "migration_barrier_eV": {"r²SCAN": 1.04, "PBEsol": 1.1, "RPBE": 0.95}}}], "result": {"in the perfect crystal": {"carried_in_r²SCAN_by": "N as an interstitial", "activation_energy_eV": {"r²SCAN": 1.24, "PBEsol": 1.4, "RPBE": 1.13}}, "along [310]": {"carried_in_r²SCAN_by": "N as an interstitial", "activation_energy_eV": {"r²SCAN": 1.04, "PBEsol": 1.09, "RPBE": 0.94}}, "along [-130]": {"carried_in_r²SCAN_by": "N as an interstitial", "activation_energy_eV": {"r²SCAN": 1.04, "PBEsol": 1.1, "RPBE": 0.95}}, "segregation_energy_eV_negative_if_bound": {"r²SCAN": -1.03, "PBEsol": -0.96, "RPBE": -0.93}, "easiest_top_over_the_lowest_state_in_the_perfect_crystal_eV": {"r²SCAN": 0.01, "PBEsol": 0.14, "RPBE": 0.02}, "easiest_direction_less_the_perfect_crystal_eV": {"r²SCAN": -0.2, "PBEsol": -0.3, "RPBE": -0.19}, "agreement": "The methods agree on the sign. In r²SCAN, PBEsol and RPBE the activation energy is lower along the boundary. They span 0.11 eV, or 37% of the largest.", "with_the_segregation_energy_counted": {"about": "That difference plus the segregation energy is the change in the activation energy of the flux of N, while it's dilute and in equilibrium with the perfect crystal. A strongly bound one soon fills its sites, and then gains less.", "easiest_direction_less_the_perfect_crystal_eV": {"r²SCAN": -1.23, "PBEsol": -1.26, "RPBE": -1.12}, "agreement": "The methods agree on the sign. In r²SCAN, PBEsol and RPBE that flux has a lower activation energy along the boundary. They span 0.14 eV, or 11% of the largest."}, "log10_rates": {"about": "The common logarithm of (kT/h) exp(−E/kT), per second, with that activation energy as E. The prefactor is assumed, and entropies and correlation are left out, so it may be off by a few powers of ten.", "at_100_C": {"easiest direction": {"r²SCAN": -1.2, "PBEsol": -1.8, "RPBE": 0.2, "spread": 2.0}, "perfect crystal": {"r²SCAN": -3.9, "PBEsol": -6.0, "RPBE": -2.4, "spread": 3.6}}, "at_400_C": {"easiest direction": {"r²SCAN": 5.4, "PBEsol": 5.0, "RPBE": 6.1, "spread": 1.1}, "perfect crystal": {"r²SCAN": 3.9, "PBEsol": 2.7, "RPBE": 4.7, "spread": 2.0}}}}, "structures": {"of": "N as an interstitial, at the boundary, relaxed in r²SCAN", "cell_A": [[6.0093, 6.0093, 0.0], [-6.0093, 6.0093, 0.0], [-1.7949, 2.9904, 29.013]], "boundary_at_z_A": 14.51, "symbols": "Rh Rh Rh Rh Rh Rh Rh Rh Rh Rh Rh Rh Rh Rh Rh Rh Rh Rh Rh Rh Rh Rh Rh Rh Rh Rh Rh Rh Rh Rh Rh Rh Rh Rh Rh Rh Rh Rh Rh Rh Rh Rh Rh Rh Rh Rh Rh Rh Rh Rh Rh Rh Rh Rh Rh Rh Rh Rh Rh Rh Rh Rh Rh Rh Rh Rh Rh Rh Rh Rh Rh Rh Rh Rh Rh Rh Rh Rh Rh Rh Rh Rh Rh Rh Rh Rh Rh Rh Rh Rh Rh Rh Rh Rh Rh Rh Rh Rh Rh Rh Rh Rh Rh Rh Rh Rh Rh Rh Rh Rh Rh Rh Rh Rh Rh Rh Rh Rh Rh Rh Rh Rh Rh Rh Rh Rh Rh Rh Rh Rh Rh Rh Rh Rh Rh Rh Rh Rh Rh Rh Rh Rh Rh Rh Rh Rh Rh Rh Rh Rh N", "lowest_form_A": [[1.2, 3.61, 0.05], [4.21, 0.6, 1.85], [1.78, 5.39, 2.1], [0.62, 1.82, 2.1], [5.42, 4.19, 2.1], [2.99, 3.03, 2.1], [1.83, 5.38, 28.81], [4.2, 4.18, 28.82], [0.62, 3.02, 28.82], [2.99, 7.82, 28.82], [1.2, 9.62, 0.05], [4.21, 6.61, 1.85], [1.78, 11.4, 2.1], [0.62, 7.83, 2.1], [5.42, 10.2, 2.1], [2.99, 9.04, 2.1], [1.83, 11.4, 28.81], [4.2, 10.19, 28.82], [0.62, 9.03, 28.82], [2.99, 13.83, 28.82], [4.8, 2.39, 3.91], [3.61, 4.82, 3.91], [2.42, 1.2, 3.91], [-0.01, 6.01, 3.91], [1.2, 3.61, 3.95], [5.4, 4.21, 5.82], [0.6, 1.8, 5.82], [3.01, 3.0, 5.82], [4.21, 6.61, 5.82], [1.8, 5.42, 5.82], [4.82, 2.4, 7.71], [0.0, 6.01, 7.72], [2.41, 1.21, 7.71], [3.6, 4.8, 7.71], [1.2, 3.61, 7.72], [4.2, 6.59, 9.6], [1.8, 5.4, 9.61], [0.6, 1.8, 9.6], [5.41, 4.22, 9.6], [3.01, 3.0, 9.6], [4.81, 2.42, 11.46], [0.03, 6.01, 11.52], [2.4, 7.19, 11.52], [3.6, 4.82, 11.52], [1.21, 3.61, 11.51], [3.01, 3.02, 13.35], [-0.62, 4.05, 13.33], [0.6, 1.79, 13.35], [4.23, 6.62, 13.35], [1.84, 5.43, 13.58], [4.83, 2.44, 15.43], [1.25, 7.2, 15.66], [3.6, 5.97, 15.67], [0.16, 4.82, 15.69], [2.42, 3.6, 15.67], [-0.6, 6.63, 17.5], [0.6, 2.98, 17.51], [4.22, 4.19, 17.5], [3.03, 7.81, 17.5], [1.83, 5.4, 17.56], [2.41, 3.6, 19.42], [-0.01, 4.8, 19.4], [3.63, 6.01, 19.42], [-1.19, 2.4, 19.41], [1.2, 7.21, 19.4], [4.2, 4.2, 21.31], [3.01, 7.8, 21.3], [0.6, 3.0, 21.3], [1.8, 5.4, 21.31], [-0.59, 6.6, 21.31], [-1.2, 2.4, 23.2], [2.41, 3.6, 23.2], [0.01, 4.8, 23.2], [1.2, 7.21, 23.2], [3.61, 6.0, 23.2], [-0.6, 6.6, 25.09], [3.01, 7.8, 25.1], [4.22, 4.2, 25.1], [0.6, 3.0, 25.1], [1.8, 5.41, 25.1], [2.41, 3.6, 26.96], [3.62, 6.01, 27.0], [0.0, 4.82, 27.0], [1.19, 7.2, 27.0], [-1.19, 8.39, 27.0], [4.8, 8.4, 3.91], [3.61, 10.83, 3.91], [2.42, 7.21, 3.91], [-0.01, 12.02, 3.91], [1.2, 9.61, 3.95], [5.4, 10.22, 5.82], [0.6, 7.8, 5.82], [3.01, 9.01, 5.82], [4.21, 12.62, 5.82], [1.81, 11.42, 5.82], [4.81, 8.41, 7.71], [0.0, 12.02, 7.71], [2.41, 7.22, 7.72], [3.6, 10.81, 7.72], [1.2, 9.61, 7.72], [4.2, 12.61, 9.62], [1.8, 11.42, 9.61], [0.61, 7.81, 9.62], [5.41, 10.23, 9.62], [3.0, 9.02, 9.62], [4.8, 8.39, 11.46], [0.01, 12.01, 11.52], [2.39, 13.21, 11.51], [3.58, 10.82, 11.52], [1.2, 9.63, 11.52], [3.01, 8.97, 13.35], [-0.63, 10.2, 13.35], [0.6, 7.86, 13.35], [4.22, 12.78, 13.33], [1.76, 11.39, 13.58], [4.79, 8.36, 15.43], [1.2, 13.21, 15.67], [3.45, 11.99, 15.69], [0.02, 10.84, 15.67], [2.37, 9.61, 15.67], [-0.6, 12.62, 17.5], [0.59, 9.01, 17.5], [4.21, 10.18, 17.5], [3.01, 13.83, 17.51], [1.78, 11.41, 17.56], [2.41, 9.6, 19.4], [-0.02, 10.8, 19.42], [3.62, 12.01, 19.4], [-1.2, 8.41, 19.41], [1.21, 13.21, 19.42], [4.21, 10.21, 21.3], [3.01, 13.81, 21.3], [0.61, 9.01, 21.3], [1.81, 11.41, 21.3], [-0.59, 12.62, 21.31], [-1.2, 8.4, 23.2], [2.41, 9.61, 23.2], [0.01, 10.81, 23.2], [1.2, 13.22, 23.2], [3.61, 12.0, 23.2], [-0.6, 12.61, 25.09], [3.01, 13.81, 25.09], [4.22, 10.21, 25.1], [0.6, 9.01, 25.1], [1.8, 11.42, 25.1], [2.41, 9.61, 26.97], [3.62, 12.02, 27.0], [0.0, 10.82, 27.0], [1.19, 13.21, 27.0], [-1.19, 14.4, 27.0], [-1.2, 5.41, 14.51]], "top_of_the_easiest_route_A": [[1.2, 3.61, 0.05], [4.21, 0.6, 1.85], [1.78, 5.39, 2.1], [0.62, 1.82, 2.1], [5.42, 4.19, 2.1], [2.99, 3.03, 2.1], [1.83, 5.38, 28.81], [4.2, 4.18, 28.82], [0.62, 3.02, 28.82], [2.99, 7.82, 28.82], [1.2, 9.62, 0.05], [4.21, 6.61, 1.85], [1.78, 11.4, 2.1], [0.62, 7.83, 2.1], [5.42, 10.2, 2.1], [2.99, 9.04, 2.1], [1.83, 11.4, 28.81], [4.2, 10.19, 28.82], [0.62, 9.03, 28.82], [2.99, 13.83, 28.82], [4.8, 2.38, 3.9], [3.6, 4.81, 3.91], [2.41, 1.19, 3.91], [-0.02, 6.0, 3.91], [1.2, 3.6, 3.94], [5.39, 4.19, 5.81], [0.59, 1.78, 5.81], [3.0, 2.99, 5.81], [4.2, 6.59, 5.81], [1.8, 5.4, 5.82], [4.8, 2.38, 7.7], [-0.02, 5.99, 7.7], [2.39, 1.19, 7.71], [3.59, 4.78, 7.7], [1.18, 3.59, 7.71], [4.18, 6.58, 9.6], [1.79, 5.38, 9.59], [0.58, 1.77, 9.6], [5.39, 4.19, 9.61], [2.98, 2.98, 9.6], [4.79, 2.38, 11.44], [0.01, 5.95, 11.48], [2.37, 7.18, 11.53], [3.57, 4.82, 11.49], [1.16, 3.58, 11.46], [2.88, 3.1, 13.31], [-0.6, 4.12, 13.35], [0.57, 1.77, 13.34], [4.2, 6.61, 13.35], [1.76, 5.44, 13.63], [4.89, 2.49, 15.72], [1.28, 7.22, 15.67], [3.63, 6.01, 15.68], [0.02, 4.86, 15.66], [2.39, 3.67, 15.7], [-0.56, 6.63, 17.53], [0.61, 3.03, 17.5], [4.24, 4.26, 17.55], [3.05, 7.85, 17.5], [1.83, 5.44, 17.54], [2.43, 3.63, 19.42], [0.02, 4.83, 19.42], [3.64, 6.05, 19.42], [-1.17, 2.43, 19.42], [1.23, 7.24, 19.42], [4.22, 4.23, 21.31], [3.03, 7.83, 21.32], [0.63, 3.03, 21.31], [1.83, 5.43, 21.31], [-0.57, 6.63, 21.32], [-1.19, 2.42, 23.21], [2.42, 3.62, 23.21], [0.03, 4.82, 23.21], [1.22, 7.23, 23.21], [3.62, 6.02, 23.21], [-0.58, 6.62, 25.1], [3.02, 7.81, 25.1], [4.23, 4.21, 25.1], [0.61, 3.01, 25.1], [1.82, 5.42, 25.1], [2.41, 3.6, 26.97], [3.63, 6.01, 27.01], [0.01, 4.82, 27.01], [1.2, 7.21, 27.01], [-1.19, 8.4, 27.01], [4.8, 8.39, 3.9], [3.6, 10.82, 3.91], [2.41, 7.2, 3.91], [-0.02, 12.01, 3.91], [1.2, 9.61, 3.94], [5.39, 10.2, 5.81], [0.59, 7.79, 5.81], [3.0, 9.0, 5.81], [4.19, 12.61, 5.81], [1.79, 11.41, 5.82], [4.8, 8.39, 7.7], [-0.02, 12.0, 7.71], [2.39, 7.19, 7.7], [3.58, 10.79, 7.7], [1.18, 9.6, 7.71], [4.18, 12.59, 9.6], [1.78, 11.38, 9.61], [0.59, 7.78, 9.61], [5.37, 10.19, 9.58], [2.97, 8.97, 9.59], [4.78, 8.38, 11.48], [-0.02, 11.98, 11.53], [2.36, 13.16, 11.5], [3.58, 10.75, 11.48], [1.19, 9.6, 11.52], [3.0, 8.97, 13.36], [-0.63, 10.21, 13.35], [0.57, 7.82, 13.34], [4.24, 12.42, 13.28], [1.78, 11.38, 13.61], [4.83, 8.43, 15.41], [1.25, 13.24, 15.67], [3.61, 12.0, 15.7], [0.06, 10.9, 15.68], [2.41, 9.65, 15.67], [-0.58, 12.66, 17.5], [0.67, 9.06, 17.55], [4.24, 10.22, 17.5], [3.02, 13.86, 17.53], [1.84, 11.44, 17.55], [2.46, 9.64, 19.44], [0.03, 10.85, 19.43], [3.64, 12.05, 19.42], [-1.17, 8.44, 19.42], [1.22, 13.26, 19.42], [4.23, 10.24, 21.32], [3.03, 13.83, 21.31], [0.63, 9.04, 21.31], [1.83, 11.44, 21.32], [-0.57, 12.64, 21.32], [-1.19, 8.43, 23.2], [2.42, 9.63, 23.21], [0.02, 10.83, 23.21], [1.22, 13.24, 23.21], [3.63, 12.03, 23.21], [-0.59, 12.63, 25.1], [3.02, 13.82, 25.1], [4.23, 10.22, 25.1], [0.61, 9.02, 25.1], [1.82, 11.43, 25.1], [2.41, 9.62, 26.97], [3.63, 12.02, 27.01], [0.01, 10.83, 27.01], [1.2, 13.22, 27.01], [-1.19, 14.41, 27.01], [4.17, 2.04, 14.13]]}, "run_times": ["search for forms and paths on the learned potential PET-MAD, 27 runs (108 to 151 atoms): 2 to 2,514 s each on 8 vCPUs (AMD EPYC, AMD EPYC 9755, Intel Xeon).", "search for forms and paths on the learned potential PET-MAD, 3 runs (108 to 151 atoms): 20 to 6,236 s each on 16 vCPUs (AMD EPYC, Intel Xeon, Intel Xeon 6975P-C).", "r²SCAN relaxations of forms, paths and saddles in the DFT code, 40 runs (150 to 151 atoms): 232 to 2,401 s each on 16 vCPUs (AMD EPYC, Intel Xeon).", "r²SCAN single point, with a search for lower electronic states, in the DFT code, 16 runs (108 to 151 atoms): 38 to 90 s each on one H100.", "PBEsol stresses of the perfect crystal, for its lattice, in the DFT code (1 atoms): 6 s on 16 vCPUs (AMD EPYC).", "PBEsol single point, with a search for lower electronic states, in the DFT code, 4 runs (109 to 150 atoms): 154 to 1,272 s each on 16 vCPUs (AMD EPYC).", "PBEsol single point, with a search for lower electronic states, in the DFT code, 7 runs (108 to 151 atoms): 25 to 48 s each on one H100.", "RPBE stresses of the perfect crystal, for its lattice, in the DFT code (1 atoms): 5 s on 16 vCPUs (AMD EPYC).", "RPBE single point, with a search for lower electronic states, in the DFT code, 5 runs (109 to 150 atoms): 165 to 1,061 s each on 16 vCPUs (AMD EPYC, Intel Xeon).", "r²SCAN relaxations of forms, paths and saddles in the DFT code, 39 runs (108 to 151 atoms): 9 to 63 s each on one H100.", "force constants on the learned potential PET-MAD, from which DFT's optimiser starts, 16 runs (108 to 151 atoms): 39 to 95 s each on 8 vCPUs (AMD EPYC, AMD EPYC 9755, Intel Xeon).", "r²SCAN single point, with a search for lower electronic states, in the DFT code, 8 runs (150 to 151 atoms): 1,456 to 4,068 s each on 16 vCPUs (AMD EPYC, Intel Xeon, Intel Xeon 6975P-C).", "RPBE single point, with a search for lower electronic states, in the DFT code, 6 runs (108 to 151 atoms): 32 to 54 s each on one H100.", "r²SCAN relaxations of forms, paths and saddles in the DFT code, 4 runs (108 to 109 atoms): 277 to 418 s each on 8 vCPUs (AMD EPYC, Intel Xeon).", "PBEsol single point, with a search for lower electronic states, in the DFT code (108 atoms): 21 s on one H200.", "RPBE single point, with a search for lower electronic states, in the DFT code (108 atoms): 22 s on one H200."]}